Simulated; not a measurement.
{"material": "R3m InSe(0001) on I4/mmm Ba₂ZnN₂(101)", "family": "junctions of semiconductors and insulators", "design": {"substrate": "Ba2ZnN2", "film": "InSe R3m", "fit": 1}, "method": "One abrupt interface between two stoichiometric slabs in vacuum, at 0 K, with the film strained to the substrate. Each crystal was relaxed beforehand in r²SCAN+rVV10 in VASP. The learned potential PET-MAD ranked its faces and endings, and with D3 chose the arrangement, and but for a ferromagnet set the film's thinning and inner displacements and each slab's far face, which DFT holds as they are. r²SCAN+rVV10 in our DFT code (PAW, 480 eV, dipole correction) relaxed up to 6 Å on each side of the interface, and the same atoms of each slab alone, for up to three pairs of endings. The values are those of the pair with the highest work of separation less what its two cuts cost in the potential. Band edges are those of the unstrained bulk crystals in HSE06, plus any spin–orbit shift from r²SCAN in VASP, lined up by the atoms' potentials in each slab's middle, and followed to the interface along any field there.", "check_against_measurements": {"summary": "The valence offsets were compared with published measurements on 103 pairs, whatever face was measured, and the conduction offsets on 40, many of them derived from measured gaps. They were 0.91 and 0.93 eV off (root mean square). Half of the valence offsets were within 0.38 eV, but 19 missed by over 1 eV, and the worst by 3.9 eV. Sorted afterwards, those with a face that is said to be made neutral by a partly filled plane, or with a warning of a field, did no better than predicting no change, and those with a gap of over 6 eV were about 1.2 eV off. The work and the dipole are unchecked. About a fifth of the library was added after this comparison: most of its magnets, ordered alloys and semimetals, every crystal of over 24 atoms, and those with Pr, Nd or a noble gas.", "properties": {"valence offset": {"bar": "missed, with a mean error in a change of 0.92 eV, against a bar of 0.35 and 1.76 for predicting no change", "least_change_taken_as_resolved": "0.95 eV"}, "conduction offset": {"bar": "missed, with a mean error in a change of 0.70 eV, against a bar of 0.35 and 1.42 for predicting no change", "least_change_taken_as_resolved": "0.95 eV"}}}, "known_limit": "Our DFT code often warns that a k-mesh, which is shifted off Γ, lacks the crystal's symmetry. For 107 bulk crystals with that warning, the HSE06 gaps were within 0.1 eV of VASP's. Its effect on the slabs is untested.", "warnings": ["Nothing tests whether the two crystals would react, or whether this interface could be grown. Other faces, endings or oxygen contents can give very different values."], "caution": "Some of these results are doubtful; see the notes after them.", "substrate": {"formula": "Ba2ZnN2", "space_group": "I4/mmm", "lattice_lengths_A": [4.146, 4.146, 12.914], "face": "(101)", "cells_in_the_ending": 1, "outer_planes_before_relaxing": "Ba, N at 0.8 Å, Zn at 1.4 Å, N at 1.9 Å", "hse06_gap_eV": 1.18, "spin_orbit_coupling_included": true, "bare_ionisation_energy_eV": 1.94, "bare_electron_affinity_eV": 0.76}, "film": {"formula": "InSe", "space_group": "R3m", "lattice_lengths_A": [4.022, 4.022, 25.297], "face": "(0001)", "cells_in_the_ending": 1, "outer_planes_before_relaxing": "Se, In at 1.3 Å", "hse06_gap_eV": 1.12, "spin_orbit_coupling_included": true, "bare_ionisation_energy_eV": 5.68, "bare_electron_affinity_eV": 4.55}, "fit": "4 cells of InSe(0001) on 2 of Ba₂ZnN₂(101), with [1-210] along [010], in 56.2 Å² and 108 atoms; the film is strained by +3.1% and −2.6% in the plane and −0.1% along its normal", "values": {"valence_offset_eV": -1.0, "conduction_offset_eV": -1.06, "work_of_separation_J_per_m2": 0.44, "shortest_distance_across_A": 3.43, "interface_dipole_eV": 2.74, "alignment": "staggered (type II), with the lower conduction edge in InSe and the higher valence edge in Ba₂ZnN₂"}, "standard_errors": {"valence_offset_eV": 0.2, "conduction_offset_eV": 0.2}, "definitions": {"valence_offset_eV": "The film's valence edge less the substrate's.", "conduction_offset_eV": "The film's conduction edge less the substrate's.", "work_of_separation_J_per_m2": "The energy to part the interface into two relaxed slabs, with the film still strained.", "shortest_distance_across_A": "The shortest distance between an atom of the substrate and one of the film.", "interface_dipole_eV": "How far joining raises the film's levels against the substrate's, from where a common vacuum level puts them.", "standard_errors": "Rough allowances for tied endings, a field in a slab or charge in r²SCAN's bands. They aren't statistical, and leave out the method's own error."}, "search": ["the learned potential PET-MAD, with D3's dispersion, relaxed 32 placings, and has a work of separation of 0.57 J/m² for this one", "Ba₂ZnN₂ ends, before relaxing and in one cell of its face, in Ba, N at 0.8 Å, Zn at 1.4 Å, N at 1.9 Å", "InSe ends, before relaxing and in one cell of its face, in Se, In at 1.3 Å"], "other_endings": [], "bonding": "shortest distance across 3.43 Å (Se–Ba, the film's atom first); contacts within 1.17 times their covalent radii and 0.7 Å of both atoms' shortest: Se–Ba 10.7 per nm² at 3.43–3.90 Å", "structure": {"cell_A": [[4.146, 0.0, 0.0], [0.0, 13.563, 0.0], [0.0, 0.0, 60.48]], "symbols": "Ba N Zn N Ba Ba N Zn N Ba Ba N Zn N Ba Ba N Zn N Ba Ba N Zn N Ba Ba N Zn N Ba Ba N Zn N Ba Ba N Zn N Ba Ba N Zn N Ba Ba N Zn N Ba Ba N Zn N Ba Ba N Zn N Ba Se In In Se Se In In Se Se In In Se Se In In Se Se In In Se Se In In Se Se In In Se Se In In Se Se In In Se Se In In Se Se In In Se Se In In Se", "substrate_atoms": 60, "positions_from_the_learned_potential_A": [[0.0, 2.49, 6.55], [0.0, 4.72, 7.71], [0.0, 6.52, 7.73], [2.07, 1.56, 8.01], [2.07, 4.0, 9.23], [4.15, 0.94, 10.38], [4.14, 3.3, 11.31], [0.0, 5.07, 11.76], [2.07, 0.02, 12.31], [2.07, 2.53, 13.12], [2.07, 6.35, 14.34], [4.15, 2.06, 15.15], [0.0, 3.8, 15.7], [0.0, 5.54, 16.26], [2.07, 1.26, 17.06], [2.07, 5.08, 18.29], [4.15, 0.8, 19.09], [0.0, 2.53, 19.65], [0.0, 4.27, 20.21], [0.0, 6.77, 21.01], [2.07, 3.81, 22.24], [2.07, 6.31, 23.04], [0.0, 1.27, 23.6], [4.14, 3.04, 23.99], [0.01, 5.39, 25.03], [2.07, 2.35, 26.13], [2.07, 4.77, 27.3], [4.14, 13.36, 27.56], [4.14, 1.58, 27.55], [4.15, 3.83, 28.84], [2.07, 9.27, 6.55], [2.07, 11.5, 7.71], [2.07, 13.3, 7.73], [4.14, 8.34, 8.01], [4.15, 10.78, 9.23], [2.07, 7.72, 10.38], [2.07, 10.08, 11.31], [2.07, 11.85, 11.76], [0.0, 6.81, 12.31], [0.0, 9.31, 13.12], [4.15, 13.13, 14.34], [2.07, 8.85, 15.15], [2.07, 10.58, 15.7], [2.07, 12.32, 16.26], [0.0, 8.04, 17.06], [4.15, 11.86, 18.29], [2.07, 7.58, 19.09], [2.07, 9.32, 19.65], [2.07, 11.05, 20.21], [2.07, 13.55, 21.01], [4.15, 10.59, 22.24], [4.15, 13.09, 23.04], [2.07, 8.05, 23.6], [2.07, 9.82, 23.98], [2.08, 12.18, 25.01], [4.14, 9.12, 26.13], [4.13, 11.55, 27.24], [2.07, 6.58, 27.61], [2.07, 8.37, 27.56], [2.07, 10.67, 28.8], [4.09, 1.14, 53.93], [2.02, 0.06, 52.67], [2.01, 0.06, 49.88], [2.01, 11.31, 48.61], [2.01, 0.03, 45.5], [4.08, 12.51, 44.24], [4.08, 12.49, 41.45], [2.01, 0.01, 40.18], [4.08, 12.46, 37.07], [2.01, 11.39, 35.83], [4.09, 1.18, 32.95], [4.09, 12.43, 31.63], [2.02, 4.53, 53.93], [4.09, 3.45, 52.67], [4.08, 3.45, 49.88], [4.08, 1.14, 48.61], [4.08, 3.42, 45.5], [2.01, 2.34, 44.24], [2.01, 2.32, 41.45], [4.08, 3.4, 40.18], [2.01, 2.29, 37.07], [4.08, 1.21, 35.81], [2.01, 4.58, 33.05], [2.02, 2.32, 31.65], [4.09, 7.92, 53.93], [2.02, 6.84, 52.67], [2.01, 6.84, 49.88], [2.01, 4.53, 48.61], [2.01, 6.81, 45.5], [4.08, 5.73, 44.24], [4.08, 5.71, 41.45], [2.01, 6.79, 40.18], [4.08, 5.68, 37.07], [2.01, 4.6, 35.84], [4.09, 7.99, 33.06], [4.09, 5.68, 31.77], [2.02, 11.31, 53.93], [4.09, 10.23, 52.67], [4.08, 10.23, 49.88], [4.08, 7.92, 48.61], [4.08, 10.2, 45.5], [2.01, 9.12, 44.24], [2.01, 9.1, 41.45], [4.08, 10.18, 40.18], [2.01, 9.07, 37.07], [4.08, 7.99, 35.85], [2.02, 11.41, 33.03], [2.02, 9.06, 31.77]], "relaxed_positions_A": [[0.0, 2.49, 6.55], [0.0, 4.72, 7.71], [0.0, 6.52, 7.73], [2.07, 1.56, 8.01], [2.07, 4.0, 9.23], [4.15, 0.94, 10.38], [4.14, 3.3, 11.31], [0.0, 5.07, 11.76], [2.07, 0.02, 12.31], [2.07, 2.53, 13.12], [2.07, 6.35, 14.34], [4.15, 2.06, 15.15], [0.0, 3.8, 15.7], [0.0, 5.54, 16.26], [2.07, 1.26, 17.06], [2.07, 5.08, 18.29], [4.15, 0.8, 19.09], [0.0, 2.53, 19.65], [0.0, 4.27, 20.21], [0.0, 6.77, 21.01], [2.07, 3.81, 22.24], [2.07, 6.31, 23.04], [0.0, 1.27, 23.6], [4.15, 3.03, 24.03], [0.0, 5.43, 25.02], [2.07, 2.39, 26.13], [2.07, 4.81, 27.29], [4.14, 13.4, 27.58], [4.14, 1.63, 27.6], [4.14, 3.88, 28.84], [2.07, 9.27, 6.55], [2.07, 11.5, 7.71], [2.07, 13.3, 7.73], [4.14, 8.34, 8.01], [4.15, 10.78, 9.23], [2.07, 7.72, 10.38], [2.07, 10.08, 11.31], [2.07, 11.85, 11.76], [0.0, 6.81, 12.31], [0.0, 9.31, 13.12], [4.15, 13.13, 14.34], [2.07, 8.85, 15.15], [2.07, 10.58, 15.7], [2.07, 12.32, 16.26], [0.0, 8.04, 17.06], [4.15, 11.86, 18.29], [2.07, 7.58, 19.09], [2.07, 9.32, 19.65], [2.07, 11.05, 20.21], [2.07, 13.55, 21.01], [4.15, 10.59, 22.24], [4.15, 13.09, 23.04], [2.07, 8.05, 23.6], [2.07, 9.81, 24.02], [2.07, 12.22, 25.0], [4.14, 9.16, 26.14], [4.14, 11.59, 27.24], [2.07, 6.63, 27.63], [2.07, 8.43, 27.63], [2.07, 10.75, 28.81], [4.1, 1.14, 53.91], [2.02, 0.06, 52.64], [2.01, 0.06, 49.85], [2.02, 11.31, 48.59], [2.02, 0.03, 45.48], [4.09, 12.52, 44.21], [4.09, 12.5, 41.43], [2.02, 0.01, 40.16], [4.09, 12.47, 37.05], [2.02, 11.39, 35.8], [4.09, 1.19, 32.93], [4.09, 12.41, 31.63], [2.02, 4.53, 53.91], [4.1, 3.45, 52.64], [4.09, 3.45, 49.85], [4.09, 1.14, 48.59], [4.09, 3.42, 45.48], [2.02, 2.34, 44.21], [2.01, 2.32, 41.43], [4.09, 3.4, 40.16], [2.02, 2.29, 37.05], [4.09, 1.22, 35.77], [2.01, 4.57, 33.03], [2.02, 2.32, 31.63], [4.1, 7.93, 53.91], [2.02, 6.85, 52.64], [2.01, 6.84, 49.85], [2.02, 4.53, 48.59], [2.02, 6.82, 45.48], [4.09, 5.73, 44.21], [4.09, 5.71, 41.43], [2.02, 6.79, 40.16], [4.09, 5.69, 37.05], [2.02, 4.6, 35.81], [4.09, 8.0, 33.05], [4.09, 5.69, 31.77], [2.02, 11.32, 53.91], [4.1, 10.24, 52.64], [4.09, 10.24, 49.85], [4.09, 7.92, 48.59], [4.09, 10.21, 45.48], [2.02, 9.13, 44.21], [2.01, 9.1, 41.43], [4.09, 10.18, 40.16], [2.02, 9.08, 37.05], [4.09, 8.0, 35.82], [2.02, 11.41, 33.02], [2.01, 9.06, 31.78]], "largest_force_eV_per_A": 0.016}, "notes_on_the_results": {"warnings": ["In r²SCAN's narrower gaps the two crystals' bands overlap, so charge that passes between them may make the offsets too small."]}, "run_times": ["structure search with the learned potential PET-MAD and D3 (108 atoms): 135 s on 16 vCPUs (AMD EPYC).", "r²SCAN+rVV10 potentials and edges of a bulk crystal in our DFT code, 2 runs (4 to 5 atoms): 5 to 8 s each on 16 vCPUs (AMD EPYC, Intel Xeon).", "HSE06 band edges of a bulk crystal in our DFT code, 2 runs (4 to 5 atoms): 9 to 13 s each on 16 vCPUs (AMD EPYC, Intel Xeon).", "r²SCAN+rVV10 relaxation of a slab in our DFT code, 3 runs (48 to 108 atoms): 30 to 657 s each on 16 vCPUs (AMD EPYC, Intel Xeon).", "r²SCAN+rVV10 single point of a slab in our DFT code, 3 runs (48 to 108 atoms): 34 to 228 s each on 16 vCPUs (AMD EPYC)."]}